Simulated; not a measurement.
{"title": "C dissolved in Ti, between its sites and at its vacancies", "series": ["C in elemental metals, at vacancies", "C in elemental metals, between the sites", "Light impurities in Ti, at vacancies", "Light impurities in Ti, between the sites"], "method": "Plane-wave PAW DFT in VASP 6.6.1, in a neutral periodic cell of the ideal crystal, of fixed size, with no spin–orbit coupling. The supercells have no spin, though PBEsol tested the guest's main structures for a moment. The learned potentials PET-OMat-S 1.0 and PET-MAD-S 1.6 proposed structures and shaped the optimiser's steps, and give none of the values. r²SCAN relaxed them with quicker settings: a coarse 2×2×2 k-mesh, a smearing of 0.2 eV, a cutoff of 400 eV, and softer PAW datasets, some with fewer semicore shells. Those also gave the guest's force constants, by central differences with the host held still. Its final energies are single points at 500 eV, with the recommended or harder datasets, on a 5×5×4 mesh in the coarse mesh's density (Harris's energy), extrapolated from a smearing of 0.1 eV to none. For those each structure was given any symmetry that it had within 0.1 Å, and stretched to those datasets' lattice, which was relaxed at 800 eV. r²SCAN+rVV10, PBEsol and RPBE gave single points at those structures on the coarse mesh, stretched to each one's own lattice (for r²SCAN+rVV10 only to first order, by the pressure), and take r²SCAN's correction for the mesh and its force constants. Each relaxed its own gases and elements.", "search": "Each potential relaxed the guest from starts all over the crystal and within 2.8 Å of each vacancy, and shook the lowest forms. r²SCAN screened the unlike low ones by single points, and relaxed the likeliest. A lower form can be missed, and the guest meets no other defect or guest. Twenty random cases were searched again, harder and from another seed but with the same potentials. They gave no lower interstitial, and one trap that was 0.04 eV lower. ", "definitions": "A solution energy is that of putting one guest atom in the crystal, in the lowest form found, and is positive where that costs energy. It's static unless it has the zero-point energies, of the guest and the gas alone. At a vacancy the guest may take the empty site or lie beside it, and the removed atom joins the host. A binding energy is that gained when an interstitial guest meets a vacancy that is already there. A solubility is the guests per host atom in equilibrium with 1 bar of each named gas, for an ideal gas and guests that don't meet. Above about −2 it only says how far the guest's activity must fall for the solution to be dilute, and any compound that the guest forms with the host would cap it. Values at a temperature count the guest's own harmonic vibrations and its equivalent places, but not the host's vibrations, expansion, melting or changes of phase, which can be worth a decade or two. A relaxation volume is the defect's swelling of the crystal at a fixed shape: the rise in the cell's pressure times its volume, over the bulk modulus for an even scaling of the perfect crystal. A free crystal's can differ much where the crystal is anisotropic or its atoms shift under pressure, and a small one even in sign. The strain energy is roughly what the even swelling would release, and hasn't been taken off.", "known_errors": "The main method was set against measurements of B, C, N or O in metals, few of which are the metals of chips: 4 heats of solution were off by 35% on average (0.32 eV, at worst 0.76, and 1 too high), and their changes between hosts by 29%, with the right sign in 3 of the 3 large ones; 3 heats of solution under −2 eV were off by 3% on average (0.18 eV, at worst 0.25, and 2 too high), and their changes between hosts by 15%, with the right sign in 2 of the 2 large ones; 3 solubilities were off by 1.6 decades on average (at worst 1.6, and 1 too high). That missed our marks for the heats of solution. Any other quantity here is unchecked. In tests, a still finer mesh moved solution and binding energies by up to 0.07 eV (6%) in eight cases, harder datasets at 600 eV by up to 0.04 eV (1%) in six, and a self-consistent density moved five solution energies by up to 0.03 eV (1%). Seventeen metals' vacancies were within 3% of a second program's. The fine mesh's own correction can be 0.6 eV (20 to 60%), so the other methods, which borrow it, aren't wholly independent. The cell's size wasn't tested. Relaxation volumes come from the coarse mesh, and were up to 12% off for five interstitials, and probably about 20% for copper's vacancy, though one doubtful test gave 50%.", "host": {"name": "Ti", "structure": "hexagonal close-packed", "space_group": "P6_3/mmc (194)", "r²SCAN lattice constants, Å": [2.939, 2.939, 4.644], "r²SCAN bulk modulus, under a uniform stretch with no relaxation, GPa": 117, "supercell": "96 sites, about 12 Å or more from their images"}, "forms": {"as an interstitial": {"solution energy, eV": {"from diamond": {"static": {"r²SCAN": -1.95, "r²SCAN+rVV10": -1.94, "PBEsol": -1.64, "RPBE": -1.69}}, "from CH₄, leaving H₂": {"static": {"r²SCAN": -0.6, "r²SCAN+rVV10": -0.71, "PBEsol": -0.35, "RPBE": -0.25}, "with zero-point energies": {"r²SCAN": -1.16, "r²SCAN+rVV10": -1.27, "PBEsol": -0.89, "RPBE": -0.79}}}, "agreement": "r²SCAN, r²SCAN+rVV10, PBEsol and RPBE put the static solution energy from diamond from -1.95 to -1.64 eV, a spread of 16% of r²SCAN's value.", "log₁₀ of the solubility in this form": {"under CH₄ and H₂": {"100 °C": {"r²SCAN": 18.7, "r²SCAN+rVV10": 20.2, "PBEsol": 15.1, "RPBE": 13.6}, "400 °C": {"r²SCAN": 12.7, "r²SCAN+rVV10": 13.5, "PBEsol": 10.7, "RPBE": 9.9}, "800 °C": {"r²SCAN": 10.1, "r²SCAN+rVV10": 10.7, "PBEsol": 8.9, "RPBE": 8.4}}}, "r²SCAN's lowest form": {"form": "The guest lies 2.05 Å from the nearest site, which is one of Ti.", "guest's nearest atoms' distances, Å": {"Ti": [2.09, 2.09, 2.09, 2.09, 2.09, 2.09]}, "guest's Bader charge, e": -2.19, "guest's Bader volume, Å³": 13.1, "quanta of the guest's vibrations, meV": [72, 72, 75], "relaxation volume, Å³": 7.7, "strain energy of the fixed cell, eV": 0.01, "atoms around the guest (x y z from it, Å)": "Ti 0.00 1.70 -1.21; Ti -1.47 -0.85 -1.21; Ti 1.47 -0.85 -1.21; Ti -1.47 0.85 1.21; Ti 1.47 0.85 1.21; Ti 0.00 -1.70 1.21; Ti -2.96 1.71 -1.19; Ti 2.96 1.71 -1.19"}}, "at a vacancy": {"lone vacancy's formation energy, eV": {"r²SCAN": 2.33, "r²SCAN+rVV10": 2.42, "PBEsol": 2.19, "RPBE": 2.05}, "solution energy, with the making of the vacancy, eV": {"from diamond": {"static": {"r²SCAN": 0.4, "r²SCAN+rVV10": 0.51, "PBEsol": 0.57, "RPBE": 0.37}}, "from CH₄, leaving H₂": {"static": {"r²SCAN": 1.75, "r²SCAN+rVV10": 1.73, "PBEsol": 1.86, "RPBE": 1.82}, "with zero-point energies": {"r²SCAN": 1.19, "r²SCAN+rVV10": 1.17, "PBEsol": 1.32, "RPBE": 1.28}}}, "binding energy, eV": {"static": {"r²SCAN": -0.02, "r²SCAN+rVV10": -0.02, "PBEsol": -0.02, "RPBE": -0.01}, "with zero-point energies": {"r²SCAN": -0.02, "r²SCAN+rVV10": -0.02, "PBEsol": -0.02, "RPBE": -0.01}}, "agreement": "r²SCAN, r²SCAN+rVV10, PBEsol and RPBE put the static binding energy from -0.02 to -0.01 eV.", "note": "The guest is hardly bound, or repelled, at the places tried near that vacancy, and one further off may bind it more.", "log₁₀ of the solubility in this form, with vacancies in equilibrium": {"under CH₄ and H₂": {"100 °C": {"r²SCAN": -12.2, "r²SCAN+rVV10": -12.0, "PBEsol": -14.0, "RPBE": -13.4}, "400 °C": {"r²SCAN": -4.1, "r²SCAN+rVV10": -4.0, "PBEsol": -5.1, "RPBE": -4.8}, "800 °C": {"r²SCAN": -0.1, "r²SCAN+rVV10": 0.0, "PBEsol": -0.7, "RPBE": -0.5}}}, "in r²SCAN": {"form": "The guest lies 2.0 Å from the nearest site, which is one of Ti. Site with no atom of its own within 0.7 Å: Ti (3.5 Å from the guest).", "guest's nearest atoms' distances, Å": {"Ti": [2.06, 2.08, 2.08, 2.1, 2.11, 2.11]}, "guest's Bader charge, e": -2.22, "guest's Bader volume, Å³": 13.7, "quanta of the guest's vibrations, meV": [69, 74, 75], "relaxation volume, Å³": 3.0, "strain energy of the fixed cell, eV": 0.0, "atoms around the guest (x y z from it, Å)": "Ti 1.42 -0.82 1.25; Ti -0.09 -1.73 -1.16; Ti 1.45 0.94 -1.16; Ti -1.50 0.87 -1.18; Ti -1.52 -0.81 1.22; Ti -0.06 1.72 1.22; Ti 2.90 1.75 1.25; Ti -0.07 -3.39 1.25"}}}, "run_times": ["a perfect crystal, relaxed in r²SCAN in VASP, 4 runs (2 atoms): 49 to 251 s each on 32 vCPUs (AMD EPYC, Intel Xeon).", "a perfect crystal, relaxed in PBEsol in VASP, 3 runs (2 atoms): 49 to 151 s each on 32 vCPUs (AMD EPYC).", "a perfect crystal, relaxed in RPBE in VASP, 3 runs (2 atoms): 35 to 138 s each on 32 vCPUs (AMD EPYC, Intel Xeon).", "a perfect crystal, relaxed in r²SCAN+rVV10 in VASP, 3 runs (2 atoms): 68 to 262 s each on 32 vCPUs (AMD EPYC).", "a reference gas, relaxed in r²SCAN in VASP, with its vibrations, 2 runs (2 to 5 atoms): 197 to 443 s each on 16 vCPUs (AMD EPYC).", "a reference gas, relaxed in PBEsol in VASP, with its vibrations, 2 runs (2 to 5 atoms): 195 to 223 s each on 16 vCPUs (AMD EPYC).", "a reference gas, relaxed in RPBE in VASP, with its vibrations, 2 runs (2 to 5 atoms): 90 to 269 s each on 16 vCPUs (AMD EPYC, Intel Xeon).", "a reference gas, relaxed in r²SCAN+rVV10 in VASP, with its vibrations, 2 runs (2 to 5 atoms): 550 to 2,214 s each on 16 vCPUs (AMD EPYC).", "single points in r²SCAN and r²SCAN+rVV10 in VASP, with Bader charges by critic2, and r²SCAN's levels on the fine mesh, 6 runs (95 to 97 atoms): 3,574 to 13,582 s each on 32 vCPUs (AMD EPYC, Intel Xeon).", "a PBEsol single point in VASP, on the coarse mesh, 6 runs (95 to 97 atoms): 805 to 1,429 s each on 16 vCPUs (AMD EPYC, Intel Xeon).", "a RPBE single point in VASP, on the coarse mesh, 6 runs (95 to 97 atoms): 968 to 1,706 s each on 16 vCPUs (AMD EPYC).", "a search for forms and paths with the learned potential PET-OMat-S 1.0, which only proposes structures (97 atoms): 344 s on 8 vCPUs (AMD EPYC).", "a search for forms and paths with the learned potential PET-MAD-S 1.6, which only proposes structures (97 atoms): 896 s on 8 vCPUs (AMD EPYC).", "the choice of the next runs, with any further paths from the learned potential PET-OMat-S 1.0, 4 runs: 2 to 3 s each on 4 vCPUs (AMD EPYC, Intel Xeon).", "a r²SCAN single point in VASP, to screen a proposed structure, 18 runs (95 to 97 atoms): 768 to 1,912 s each on 16 vCPUs (AMD EPYC, Intel Xeon).", "a r²SCAN relaxation in VASP, with the guest's force constants, 2 runs (96 to 97 atoms): 2,462 to 4,463 s each on 32 vCPUs (AMD EPYC).", "a r²SCAN search for a saddle in VASP, with the guest's force constants and a descent to its ends, 2 runs (97 atoms): 7,228 to 8,594 s each on 32 vCPUs (AMD EPYC).", "PBEsol single points in VASP, with and without spin, 3 runs (96 to 97 atoms): 1,998 to 2,518 s each on 16 vCPUs (AMD EPYC).", "a search for single sites' forms with the learned potential PET-MAD-S 1.6, which only proposes structures (95 atoms): 170 s on 4 vCPUs (AMD EPYC).", "a search for single sites' forms with the learned potential PET-OMat-S 1.0, which only proposes structures (95 atoms): 131 s on 4 vCPUs (AMD EPYC).", "a r²SCAN relaxation in VASP (95 atoms): 1,692 s on 32 vCPUs (AMD EPYC).", "a search for the guest's forms at a vacancy with the learned potential PET-OMat-S 1.0, which only proposes structures (96 atoms): 214 s on 8 vCPUs (AMD EPYC).", "a search for the guest's forms at a vacancy with the learned potential PET-MAD-S 1.6, which only proposes structures (96 atoms): 197 s on 8 vCPUs (Intel Xeon)."]}